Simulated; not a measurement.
{"series": "Thermal ALD on Pt(111) from Pt(CH3)3Cp", "what_changes": "the co-reactant", "about": "These values are gathered from the members' own records, and the series may have further members that aren't given here. A pair of members is compared in the methods that have both. The methods disagree on it if two put it in opposite orders, each by more than any stated margin, and it's otherwise too close to tell if one is within that margin. Signs are counted likewise. A percentage is null where the mean size is within the margin. Agreement between methods doesn't show that they're right.", "quantities": [{"quantity": "the lowest temperature at which the film grows, limited or not, in K", "methods_and_checks": ["Our own mean-field simulations of thermal ALD on one face of the film, every 25 °C from 50 to 650 °C, with rate constants from plane-wave DFT: rev-vdW-DF2's structures and vibrations, and each functional's single points. Doses are 10 Pa of the precursor for 2 s and 100 Pa of each co-reactant for 10 s. optB88-vdW is close kin to rev-vdW-DF2, and RPBE has no dispersion, which can give a molecule a false barrier to landing. The model has only the film's own surface and buries free carbon only where a quantity says so, so it can miss the decomposition that ends a real window. It assumes that by-products never return, so that an uphill cycle can run, that a dose of Si or B limits itself, and that just one layer of a compound film can react in a cycle, and mixes freely. It also assumes that H and a co-reactant's own species don't crowd the precursor's, though in DFT's layers they do. Many windows rest on that, so a note gives rev-vdW-DF2's value with shared crowding where it differs. Each cycle has its own list of steps, whose choice can change a carbon-bearing precursor's growth hundreds of times, and decide whether there is any. A full layer can jam, since a step's products need their whole size in it, which can give a false lack of growth. Growth can be very sensitive to those sizes: making one residue 7% smaller cut one cycle's a hundredfold, and giving fragments that differ only in H their own sizes, in place of one, moved some onsets by over 200 K, in several functionals alike. Growth counts as the film's where it's near its composition, the precursor doesn't go on depositing with its residues, and no one foreign solid stays favoured, with over one atom a nm² of its foreign elements on the face, through all the doses (in unlimited growth, the precursor's) of the last cycle, or of most of the last ones where they swing. One usually is after some dose, so a real film may be impure. Growth doesn't count as self-limited where a longer dose of the precursor, or of a co-reactant with Al or Zn, was found to raise the deposit steeply, to several layers. All four functionals put every checked deposition from a halide, a carbonyl or RuO4 too far uphill, by about half of its enthalpy's mean size, so a lack of growth, or etching, may be false even where they agree. This model missed our pass mark against published processes (70% of each outcome right, and temperatures within 50 K, better than guessing their median and 75% in order). So did an earlier version, whose cases guided its changes. It ran at its own doses, on flat faces, and is fitted to no case, but wasn't built blind to any. Growth counted, self-limited or not, at any temperature that the paper tried, unless one foreign solid stayed favoured. The figures are rev-vdW-DF2's. Its new cases are too few for a pass. Of 6 processes that grew the metal, it grew it in 3, but all of those are just old cases with one more dose. In 6 that grew an oxide or a nitride, it grew no metal, but nothing else either. For 7 precursors, its temperatures of decomposition were a mean 219 K from the published ones (42% of the absolute temperature; +162 K with its sign), or 120 K (23%; +40 K) if their carbon can become graphite, against 85 K for guessing their median. Many of the published ones are only upper bounds, and one is disputed. On the old cases, which are no test of the changes, it grew the metal in 19 of the 24 that did (RPBE in 4, and rev-vdW-DF2 in 2 if every adsorbate crowds every other), and wrongly in 3 of the 11 that didn't. It was off by 78 K (16%; +58 K) in 18 lowest reported temperatures of growth, against 47 K for guessing, and by 267 K (50%; +255 K) in 8 of decomposition, or 126 K (24%; +37 K) with graphite, against 86 K. Temperatures outside 50 to 650 °C count as those ends, and without graphite 9 of the 15 precursors didn't decompose below 650 °C. Most of the processes that grew the metal burn the ligands of Ru, Rh or Ir, and none confirms the model's growth from a chloride, or of a silicide or an aluminide. The model also missed our pass mark on published processes for Co, Cu, Ni, Pt, W and four nitrides, with no silicide or aluminide among them. They were listed beforehand, but the model was then changed after runs on closely related cycles, and a few weren't calculated. In rev-vdW-DF2 it grew the metal in 13 of 15 that did (7 if every adsorbate crowds every other, and 4 in RPBE), though two of those were only a Cu precursor's own decomposition. The count stayed at 13 until more of nitrogen's steps were added, which made it 14, but that came after these results had been seen, so the gain is no test. It grew the metal in just 2 of 12 more that had been set aside as poorer tests. It grew a conducting nitride in 2 of 10 that did, and only from 450 °C. Of 28 that gave an oxide, another nitride or nothing, it wrongly grew the conductor in 11 (4 with that crowding), and nothing in 14. With O₂ or O₃ as the only co-reactant, all 12 processes of Co, Cu, Ni and W really gave oxides, but it gave the metal in 7. It was off by a mean 122 K (23% of the absolute temperature; +89 K with its sign) in 11 lowest reported temperatures of growth, most of all on the nitrides, against 79 K for guessing their median. In 11 temperatures of decomposition, many only bounds and none on Cu or Ni, it was off by 264 K (51%; +264 K), or 135 K (26%; +84 K) with graphite, against 66 K. Those figures count as 650 °C the 2 that didn't grow below that, and the 7 that didn't decompose (1 with graphite)."], "members": [{"member": "(CH3)2NNH2", "note": "None up to 923 K in rev-vdW-DF2, r²SCAN+rVV10, optB88-vdW and RPBE. With shared crowding, 823 K. The cycles already deposit from 773 K in rev-vdW-DF2 (solid C), 848 K in r²SCAN+rVV10 (solid C) and 748 K in optB88-vdW (solid C), and only the favouring of that solid keeps this from counting. How much of it would form wasn't calculated. As the precursor lands, a ligand already lets go of much of its hold on the metal, so its binding includes that, and its first barriers aren't those of the whole molecule. Whether a search finds such a form is partly chance, and can make similar precursors' binding differ by over 2 eV. The precursor's carbon has no sink in the model's main runs, so any that stays shuts the face, and limits the growth by assumption. A lack of deposition by the precursor alone, or a window's upper end, is therefore no sign that it's stable. In the other limit, if its carbon can also become graphite with no barrier, which may be too easy, the precursor alone first goes on depositing at 425 °C in rev-vdW-DF2. Only bare C atoms and chains become graphite, so any other fragments can jam the face, and delay that by over 100 K."}, {"member": "(CH3)3CNH2", "note": "None up to 923 K in rev-vdW-DF2, r²SCAN+rVV10, optB88-vdW and RPBE. The cycles already deposit from 923 K in optB88-vdW (solid C), and only the favouring of that solid keeps this from counting. How much of it would form wasn't calculated. As the precursor lands, a ligand already lets go of much of its hold on the metal, so its binding includes that, and its first barriers aren't those of the whole molecule. Whether a search finds such a form is partly chance, and can make similar precursors' binding differ by over 2 eV. The precursor's carbon has no sink in the model's main runs, so any that stays shuts the face, and limits the growth by assumption. A lack of deposition by the precursor alone, or a window's upper end, is therefore no sign that it's stable. In the other limit, if its carbon can also become graphite with no barrier, which may be too easy, the precursor alone first goes on depositing at 425 °C in rev-vdW-DF2. Only bare C atoms and chains become graphite, so any other fragments can jam the face, and delay that by over 100 K."}, {"member": "CH3CH(CH3)OH", "note": "None up to 923 K in rev-vdW-DF2, r²SCAN+rVV10, optB88-vdW and RPBE. The cycles already deposit from 898 K in rev-vdW-DF2 (solid C) and 798 K in optB88-vdW (solid C), and only the favouring of that solid keeps this from counting. How much of it would form wasn't calculated. As the precursor lands, a ligand already lets go of much of its hold on the metal, so its binding includes that, and its first barriers aren't those of the whole molecule. Whether a search finds such a form is partly chance, and can make similar precursors' binding differ by over 2 eV. The precursor's carbon has no sink in the model's main runs, so any that stays shuts the face, and limits the growth by assumption. A lack of deposition by the precursor alone, or a window's upper end, is therefore no sign that it's stable. In the other limit, if its carbon can also become graphite with no barrier, which may be too easy, the precursor alone first goes on depositing at 425 °C in rev-vdW-DF2. Only bare C atoms and chains become graphite, so any other fragments can jam the face, and delay that by over 100 K."}, {"member": "CH3CH2I and then H2", "note": "None up to 923 K in RPBE. Perhaps lower in rev-vdW-DF2 and optB88-vdW. With shared crowding, 673 K. At 125 °C rev-vdW-DF2 favours solid C after Pt(CH3)3Cp, by 1.02 eV an atom; and C after CH3CH2I, by 1.03 eV an atom. The model keeps such atoms on top, for another dose to remove, so a real film may be less pure, or that solid. As the precursor lands, a ligand already lets go of much of its hold on the metal, so its binding includes that, and its first barriers aren't those of the whole molecule. Whether a search finds such a form is partly chance, and can make similar precursors' binding differ by over 2 eV. The precursor's carbon has no sink in the model's main runs, so any that stays shuts the face, and limits the growth by assumption. A lack of deposition by the precursor alone, or a window's upper end, is therefore no sign that it's stable. In the other limit, if its carbon can also become graphite with no barrier, which may be too easy, the precursor alone first goes on depositing at 425 °C in rev-vdW-DF2. Only bare C atoms and chains become graphite, so any other fragments can jam the face, and delay that by over 100 K. ", "rev-vdW-DF2": 323.0, "r²SCAN+rVV10": 398.0, "optB88-vdW": 323.0}, {"member": "CH3CH2OH", "note": "None up to 923 K in rev-vdW-DF2, r²SCAN+rVV10, optB88-vdW and RPBE. The cycles already deposit from 848 K in optB88-vdW (solid C), and only the favouring of that solid keeps this from counting. How much of it would form wasn't calculated. As the precursor lands, a ligand already lets go of much of its hold on the metal, so its binding includes that, and its first barriers aren't those of the whole molecule. Whether a search finds such a form is partly chance, and can make similar precursors' binding differ by over 2 eV. The precursor's carbon has no sink in the model's main runs, so any that stays shuts the face, and limits the growth by assumption. A lack of deposition by the precursor alone, or a window's upper end, is therefore no sign that it's stable. In the other limit, if its carbon can also become graphite with no barrier, which may be too easy, the precursor alone first goes on depositing at 425 °C in rev-vdW-DF2. Only bare C atoms and chains become graphite, so any other fragments can jam the face, and delay that by over 100 K."}, {"member": "CH3OH", "note": "None up to 923 K in rev-vdW-DF2, r²SCAN+rVV10, optB88-vdW and RPBE. The cycles already deposit from 873 K in rev-vdW-DF2 (solid C) and 798 K in optB88-vdW (solid C), and only the favouring of that solid keeps this from counting. How much of it would form wasn't calculated. As the precursor lands, a ligand already lets go of much of its hold on the metal, so its binding includes that, and its first barriers aren't those of the whole molecule. Whether a search finds such a form is partly chance, and can make similar precursors' binding differ by over 2 eV. The precursor's carbon has no sink in the model's main runs, so any that stays shuts the face, and limits the growth by assumption. A lack of deposition by the precursor alone, or a window's upper end, is therefore no sign that it's stable. In the other limit, if its carbon can also become graphite with no barrier, which may be too easy, the precursor alone first goes on depositing at 425 °C in rev-vdW-DF2. Only bare C atoms and chains become graphite, so any other fragments can jam the face, and delay that by over 100 K."}, {"member": "H2", "note": "None up to 923 K in RPBE. Perhaps lower in rev-vdW-DF2. The cycles already deposit from 323 K in optB88-vdW (solid C), and only the favouring of that solid keeps this from counting. How much of it would form wasn't calculated. At 125 °C rev-vdW-DF2 favours solid C after Pt(CH3)3Cp, by 1.02 eV an atom. The model keeps such atoms on top, for another dose to remove, so a real film may be less pure, or that solid. As the precursor lands, a ligand already lets go of much of its hold on the metal, so its binding includes that, and its first barriers aren't those of the whole molecule. Whether a search finds such a form is partly chance, and can make similar precursors' binding differ by over 2 eV. The precursor's carbon has no sink in the model's main runs, so any that stays shuts the face, and limits the growth by assumption. A lack of deposition by the precursor alone, or a window's upper end, is therefore no sign that it's stable. In the other limit, if its carbon can also become graphite with no barrier, which may be too easy, the precursor alone first goes on depositing at 425 °C in rev-vdW-DF2. Only bare C atoms and chains become graphite, so any other fragments can jam the face, and delay that by over 100 K. ", "rev-vdW-DF2": 323.0, "r²SCAN+rVV10": 398.0, "optB88-vdW": 723.0}, {"member": "H2O", "note": "None up to 923 K in RPBE. With shared crowding, none. The cycles already deposit from 673 K in rev-vdW-DF2 (solid C), 648 K in r²SCAN+rVV10 (solid C) and 698 K in optB88-vdW (solid C), and only the favouring of that solid keeps this from counting. How much of it would form wasn't calculated. As the precursor lands, a ligand already lets go of much of its hold on the metal, so its binding includes that, and its first barriers aren't those of the whole molecule. Whether a search finds such a form is partly chance, and can make similar precursors' binding differ by over 2 eV. The precursor's carbon has no sink in the model's main runs, so any that stays shuts the face, and limits the growth by assumption. A lack of deposition by the precursor alone, or a window's upper end, is therefore no sign that it's stable. In the other limit, if its carbon can also become graphite with no barrier, which may be too easy, the precursor alone first goes on depositing at 425 °C in rev-vdW-DF2. Only bare C atoms and chains become graphite, so any other fragments can jam the face, and delay that by over 100 K.", "rev-vdW-DF2": 698.0, "r²SCAN+rVV10": 698.0, "optB88-vdW": 723.0}, {"member": "H2O2", "note": "None up to 923 K in RPBE. With shared crowding, 523 K. The cycles already deposit from 373 K in rev-vdW-DF2 (solid C), 448 K in r²SCAN+rVV10 (solid C) and 398 K in optB88-vdW (solid C), and only the favouring of that solid keeps this from counting. How much of it would form wasn't calculated. At 275 °C rev-vdW-DF2 favours solid C after Pt(CH3)3Cp, by 0.96 eV an atom; and PtO2 after H2O2, by 0.31 eV an atom. The model keeps such atoms on top, for another dose to remove, so a real film may be less pure, or that solid. As the precursor lands, a ligand already lets go of much of its hold on the metal, so its binding includes that, and its first barriers aren't those of the whole molecule. Whether a search finds such a form is partly chance, and can make similar precursors' binding differ by over 2 eV. The precursor's carbon has no sink in the model's main runs, so any that stays shuts the face, and limits the growth by assumption. A lack of deposition by the precursor alone, or a window's upper end, is therefore no sign that it's stable. In the other limit, if its carbon can also become graphite with no barrier, which may be too easy, the precursor alone first goes on depositing at 425 °C in rev-vdW-DF2. Only bare C atoms and chains become graphite, so any other fragments can jam the face, and delay that by over 100 K. PtO2 leaves as fast as its vapour pressure in the model allows at 425 to 525 °C in rev-vdW-DF2; 625 to 650 °C in r²SCAN+rVV10; 450 to 600 °C in optB88-vdW. That rate is an upper bound, and the pressure can be several powers of ten off, so any etching, onset or end of growth there is unsure. Up to 400 °C the film is etched as PtO2 in only some functionals (225 to 400 °C in RPBE), so that may be their error. At 225 °C that gas's vapour pressure is about 1e-15 Pa in rev-vdW-DF2, 1e-23 Pa in r²SCAN+rVV10, 1e-16 Pa in optB88-vdW and 1e0 Pa in RPBE. Near or below the simulated amounts of O*, DFT's layers rebuild the face or react, so their saturation is unsure, and a real face may go on reacting.", "rev-vdW-DF2": 423.0, "r²SCAN+rVV10": 498.0, "optB88-vdW": 423.0}, {"member": "HCHO", "note": "None up to 923 K in rev-vdW-DF2, r²SCAN+rVV10, optB88-vdW and RPBE. The cycles already deposit from 823 K in rev-vdW-DF2 (solid C), 898 K in r²SCAN+rVV10 (solid C) and 773 K in optB88-vdW (solid C), and only the favouring of that solid keeps this from counting. How much of it would form wasn't calculated. As the precursor lands, a ligand already lets go of much of its hold on the metal, so its binding includes that, and its first barriers aren't those of the whole molecule. Whether a search finds such a form is partly chance, and can make similar precursors' binding differ by over 2 eV. The precursor's carbon has no sink in the model's main runs, so any that stays shuts the face, and limits the growth by assumption. A lack of deposition by the precursor alone, or a window's upper end, is therefore no sign that it's stable. In the other limit, if its carbon can also become graphite with no barrier, which may be too easy, the precursor alone first goes on depositing at 425 °C in rev-vdW-DF2. Only bare C atoms and chains become graphite, so any other fragments can jam the face, and delay that by over 100 K."}, {"member": "HCOOH", "note": "None up to 923 K in RPBE. With shared crowding, 673 K. The cycles already deposit from 698 K in r²SCAN+rVV10 (solid C), and only the favouring of that solid keeps this from counting. How much of it would form wasn't calculated. At 425 °C rev-vdW-DF2 favours solid C after Pt(CH3)3Cp, by 0.97 eV an atom. The model keeps such atoms on top, for another dose to remove, so a real film may be less pure, or that solid. As the precursor lands, a ligand already lets go of much of its hold on the metal, so its binding includes that, and its first barriers aren't those of the whole molecule. Whether a search finds such a form is partly chance, and can make similar precursors' binding differ by over 2 eV. The precursor's carbon has no sink in the model's main runs, so any that stays shuts the face, and limits the growth by assumption. A lack of deposition by the precursor alone, or a window's upper end, is therefore no sign that it's stable. In the other limit, if its carbon can also become graphite with no barrier, which may be too easy, the precursor alone first goes on depositing at 425 °C in rev-vdW-DF2. Only bare C atoms and chains become graphite, so any other fragments can jam the face, and delay that by over 100 K. ", "rev-vdW-DF2": 698.0, "r²SCAN+rVV10": 723.0, "optB88-vdW": 748.0}, {"member": "HI and then H2", "note": "None up to 923 K in RPBE. Perhaps lower in rev-vdW-DF2. With shared crowding, 673 K. The cycles already deposit from 323 K in optB88-vdW (solid C), and only the favouring of that solid keeps this from counting. How much of it would form wasn't calculated. At 150 °C rev-vdW-DF2 favours solid C after Pt(CH3)3Cp, by 1.07 eV an atom; and C after HI, by 0.55 eV an atom. The model keeps such atoms on top, for another dose to remove, so a real film may be less pure, or that solid. As the precursor lands, a ligand already lets go of much of its hold on the metal, so its binding includes that, and its first barriers aren't those of the whole molecule. Whether a search finds such a form is partly chance, and can make similar precursors' binding differ by over 2 eV. The precursor's carbon has no sink in the model's main runs, so any that stays shuts the face, and limits the growth by assumption. A lack of deposition by the precursor alone, or a window's upper end, is therefore no sign that it's stable. In the other limit, if its carbon can also become graphite with no barrier, which may be too easy, the precursor alone first goes on depositing at 425 °C in rev-vdW-DF2. Only bare C atoms and chains become graphite, so any other fragments can jam the face, and delay that by over 100 K. At 375 °C in optB88-vdW the cycles don't settle, but swing, and their mean is given. Such swings need the model's uniform layer, and may not be real.", "rev-vdW-DF2": 323.0, "r²SCAN+rVV10": 398.0, "optB88-vdW": 698.0}, {"member": "N2H4", "note": "None up to 923 K in RPBE. With shared crowding, 798 K. The cycles already deposit from 373 K in rev-vdW-DF2 (solid C), 398 K in r²SCAN+rVV10 (solid C) and 398 K in optB88-vdW (solid C), and only the favouring of that solid keeps this from counting. How much of it would form wasn't calculated. At 400 °C rev-vdW-DF2 favours solid C after Pt(CH3)3Cp, by 0.96 eV an atom. The model keeps such atoms on top, for another dose to remove, so a real film may be less pure, or that solid. As the precursor lands, a ligand already lets go of much of its hold on the metal, so its binding includes that, and its first barriers aren't those of the whole molecule. Whether a search finds such a form is partly chance, and can make similar precursors' binding differ by over 2 eV. The precursor's carbon has no sink in the model's main runs, so any that stays shuts the face, and limits the growth by assumption. A lack of deposition by the precursor alone, or a window's upper end, is therefore no sign that it's stable. In the other limit, if its carbon can also become graphite with no barrier, which may be too easy, the precursor alone first goes on depositing at 425 °C in rev-vdW-DF2. Only bare C atoms and chains become graphite, so any other fragments can jam the face, and delay that by over 100 K. At 400 °C in optB88-vdW the cycles don't settle, but swing, and their mean is given. Such swings need the model's uniform layer, and may not be real.", "rev-vdW-DF2": 648.0, "r²SCAN+rVV10": 623.0, "optB88-vdW": 698.0}, {"member": "N2O", "note": "None up to 923 K in RPBE. With shared crowding, 698 K. The cycles already deposit from 548 K in rev-vdW-DF2 (solid C), 573 K in r²SCAN+rVV10 (solid C) and 473 K in optB88-vdW (solid C), and only the favouring of that solid keeps this from counting. How much of it would form wasn't calculated. At 400 °C rev-vdW-DF2 favours solid C after Pt(CH3)3Cp, by 0.96 eV an atom. The model keeps such atoms on top, for another dose to remove, so a real film may be less pure, or that solid. As the precursor lands, a ligand already lets go of much of its hold on the metal, so its binding includes that, and its first barriers aren't those of the whole molecule. Whether a search finds such a form is partly chance, and can make similar precursors' binding differ by over 2 eV. The precursor's carbon has no sink in the model's main runs, so any that stays shuts the face, and limits the growth by assumption. A lack of deposition by the precursor alone, or a window's upper end, is therefore no sign that it's stable. In the other limit, if its carbon can also become graphite with no barrier, which may be too easy, the precursor alone first goes on depositing at 425 °C in rev-vdW-DF2. Only bare C atoms and chains become graphite, so any other fragments can jam the face, and delay that by over 100 K.", "rev-vdW-DF2": 648.0, "r²SCAN+rVV10": 698.0, "optB88-vdW": 623.0}, {"member": "NH3", "note": "None up to 923 K in RPBE. With shared crowding, 748 K. The cycles already deposit from 648 K in rev-vdW-DF2 (solid C), and only the favouring of that solid keeps this from counting. How much of it would form wasn't calculated. At 400 °C rev-vdW-DF2 favours solid C after Pt(CH3)3Cp, by 0.96 eV an atom. The model keeps such atoms on top, for another dose to remove, so a real film may be less pure, or that solid. As the precursor lands, a ligand already lets go of much of its hold on the metal, so its binding includes that, and its first barriers aren't those of the whole molecule. Whether a search finds such a form is partly chance, and can make similar precursors' binding differ by over 2 eV. The precursor's carbon has no sink in the model's main runs, so any that stays shuts the face, and limits the growth by assumption. A lack of deposition by the precursor alone, or a window's upper end, is therefore no sign that it's stable. In the other limit, if its carbon can also become graphite with no barrier, which may be too easy, the precursor alone first goes on depositing at 425 °C in rev-vdW-DF2. Only bare C atoms and chains become graphite, so any other fragments can jam the face, and delay that by over 100 K.", "rev-vdW-DF2": 673.0, "r²SCAN+rVV10": 648.0, "optB88-vdW": 698.0}, {"member": "NH3 and then H2", "note": "None up to 923 K in RPBE. Perhaps lower in rev-vdW-DF2. The cycles already deposit from 323 K in optB88-vdW (solid C), and only the favouring of that solid keeps this from counting. How much of it would form wasn't calculated. At 125 °C rev-vdW-DF2 favours solid C after Pt(CH3)3Cp, by 1.02 eV an atom; and C after NH3, by 1.02 eV an atom. The model keeps such atoms on top, for another dose to remove, so a real film may be less pure, or that solid. As the precursor lands, a ligand already lets go of much of its hold on the metal, so its binding includes that, and its first barriers aren't those of the whole molecule. Whether a search finds such a form is partly chance, and can make similar precursors' binding differ by over 2 eV. The precursor's carbon has no sink in the model's main runs, so any that stays shuts the face, and limits the growth by assumption. A lack of deposition by the precursor alone, or a window's upper end, is therefore no sign that it's stable. In the other limit, if its carbon can also become graphite with no barrier, which may be too easy, the precursor alone first goes on depositing at 425 °C in rev-vdW-DF2. Only bare C atoms and chains become graphite, so any other fragments can jam the face, and delay that by over 100 K. At 375 °C in optB88-vdW the cycles don't settle, but swing, and their mean is given. Such swings need the model's uniform layer, and may not be real.", "rev-vdW-DF2": 323.0, "r²SCAN+rVV10": 398.0, "optB88-vdW": 698.0}, {"member": "O2", "note": "None up to 923 K in RPBE. With shared crowding, 523 K. The cycles already deposit from 423 K in rev-vdW-DF2 (solid C), 523 K in r²SCAN+rVV10 (solid C) and 423 K in optB88-vdW (solid C), and only the favouring of that solid keeps this from counting. How much of it would form wasn't calculated. At 325 °C rev-vdW-DF2 favours solid C after Pt(CH3)3Cp, by 1.01 eV an atom; and Pt3O4 after O2, by 0.10 eV an atom. The model keeps such atoms on top, for another dose to remove, so a real film may be less pure, or that solid. As the precursor lands, a ligand already lets go of much of its hold on the metal, so its binding includes that, and its first barriers aren't those of the whole molecule. Whether a search finds such a form is partly chance, and can make similar precursors' binding differ by over 2 eV. The precursor's carbon has no sink in the model's main runs, so any that stays shuts the face, and limits the growth by assumption. A lack of deposition by the precursor alone, or a window's upper end, is therefore no sign that it's stable. In the other limit, if its carbon can also become graphite with no barrier, which may be too easy, the precursor alone first goes on depositing at 425 °C in rev-vdW-DF2. Only bare C atoms and chains become graphite, so any other fragments can jam the face, and delay that by over 100 K. PtO2 leaves as fast as its vapour pressure in the model allows at 450 to 500 °C in optB88-vdW. That rate is an upper bound, and the pressure can be several powers of ten off, so any etching, onset or end of growth there is unsure. Up to 400 °C the film is etched as PtO2 in only some functionals (300 to 400 °C in RPBE), so that may be their error. At 300 °C that gas's vapour pressure is about 1e-11 Pa in rev-vdW-DF2, 1e-18 Pa in r²SCAN+rVV10, 1e-12 Pa in optB88-vdW and 1e2 Pa in RPBE.", "rev-vdW-DF2": 498.0, "r²SCAN+rVV10": 623.0, "optB88-vdW": 498.0}, {"member": "O2 and then CH3OH", "note": "None up to 923 K in RPBE. The cycles already deposit from 423 K in rev-vdW-DF2 (solid C), 498 K in r²SCAN+rVV10 (solid C) and 398 K in optB88-vdW (solid C), and only the favouring of that solid keeps this from counting. How much of it would form wasn't calculated. At 325 °C rev-vdW-DF2 favours solid C after Pt(CH3)3Cp, by 0.96 eV an atom; and Pt3O4 after O2, by 0.10 eV an atom; and C after CH3OH, by 0.09 eV an atom. The model keeps such atoms on top, for another dose to remove, so a real film may be less pure, or that solid. Its outcome depends on steps whose tops weren't found. As the precursor lands, a ligand already lets go of much of its hold on the metal, so its binding includes that, and its first barriers aren't those of the whole molecule. Whether a search finds such a form is partly chance, and can make similar precursors' binding differ by over 2 eV. The precursor's carbon has no sink in the model's main runs, so any that stays shuts the face, and limits the growth by assumption. A lack of deposition by the precursor alone, or a window's upper end, is therefore no sign that it's stable. In the other limit, if its carbon can also become graphite with no barrier, which may be too easy, the precursor alone first goes on depositing at 425 °C in rev-vdW-DF2. Only bare C atoms and chains become graphite, so any other fragments can jam the face, and delay that by over 100 K. PtO2 leaves as fast as its vapour pressure in the model allows at 450 to 500 °C in optB88-vdW. That rate is an upper bound, and the pressure can be several powers of ten off, so any etching, onset or end of growth there is unsure. Up to 400 °C the film is etched as PtO2 in only some functionals (300 to 400 °C in RPBE), so that may be their error. At 300 °C that gas's vapour pressure is about 1e-11 Pa in rev-vdW-DF2, 1e-18 Pa in r²SCAN+rVV10, 1e-12 Pa in optB88-vdW and 1e2 Pa in RPBE.", "rev-vdW-DF2": 498.0, "r²SCAN+rVV10": 623.0, "optB88-vdW": 498.0}, {"member": "O2 and then H2", "note": "None up to 923 K in RPBE. With shared crowding, 323 K. The cycles already deposit from 423 K in rev-vdW-DF2 (solid C) and 398 K in optB88-vdW (solid C), and only the favouring of that solid keeps this from counting. How much of it would form wasn't calculated. At 300 °C rev-vdW-DF2 favours solid C after Pt(CH3)3Cp, by 0.96 eV an atom; and Pt3O4 after O2, by 0.12 eV an atom. The model keeps such atoms on top, for another dose to remove, so a real film may be less pure, or that solid. As the precursor lands, a ligand already lets go of much of its hold on the metal, so its binding includes that, and its first barriers aren't those of the whole molecule. Whether a search finds such a form is partly chance, and can make similar precursors' binding differ by over 2 eV. The precursor's carbon has no sink in the model's main runs, so any that stays shuts the face, and limits the growth by assumption. A lack of deposition by the precursor alone, or a window's upper end, is therefore no sign that it's stable. In the other limit, if its carbon can also become graphite with no barrier, which may be too easy, the precursor alone first goes on depositing at 425 °C in rev-vdW-DF2. Only bare C atoms and chains become graphite, so any other fragments can jam the face, and delay that by over 100 K. PtO2 leaves as fast as its vapour pressure in the model allows at 450 to 500 °C in optB88-vdW. That rate is an upper bound, and the pressure can be several powers of ten off, so any etching, onset or end of growth there is unsure. Up to 400 °C the film is etched as PtO2 in only some functionals (325 to 400 °C in RPBE), so that may be their error. At 325 °C that gas's vapour pressure is about 1e-10 Pa in rev-vdW-DF2, 1e-17 Pa in r²SCAN+rVV10, 1e-11 Pa in optB88-vdW and 1e3 Pa in RPBE.", "rev-vdW-DF2": 473.0, "r²SCAN+rVV10": 498.0, "optB88-vdW": 473.0}, {"member": "O2 and then NH3", "note": "None up to 923 K in RPBE. The cycles already deposit from 423 K in rev-vdW-DF2 (solid C), 523 K in r²SCAN+rVV10 (solid C) and 423 K in optB88-vdW (solid C), and only the favouring of that solid keeps this from counting. How much of it would form wasn't calculated. At 325 °C rev-vdW-DF2 favours solid C after Pt(CH3)3Cp, by 0.94 eV an atom; and Pt3O4 after O2, by 0.10 eV an atom. The model keeps such atoms on top, for another dose to remove, so a real film may be less pure, or that solid. As the precursor lands, a ligand already lets go of much of its hold on the metal, so its binding includes that, and its first barriers aren't those of the whole molecule. Whether a search finds such a form is partly chance, and can make similar precursors' binding differ by over 2 eV. The precursor's carbon has no sink in the model's main runs, so any that stays shuts the face, and limits the growth by assumption. A lack of deposition by the precursor alone, or a window's upper end, is therefore no sign that it's stable. In the other limit, if its carbon can also become graphite with no barrier, which may be too easy, the precursor alone first goes on depositing at 425 °C in rev-vdW-DF2. Only bare C atoms and chains become graphite, so any other fragments can jam the face, and delay that by over 100 K. PtO2 leaves as fast as its vapour pressure in the model allows at 450 to 500 °C in optB88-vdW. That rate is an upper bound, and the pressure can be several powers of ten off, so any etching, onset or end of growth there is unsure. Up to 400 °C the film is etched as PtO2 in only some functionals (325 and 400 °C in RPBE), so that may be their error. At 325 °C that gas's vapour pressure is about 1e-10 Pa in rev-vdW-DF2, 1e-17 Pa in r²SCAN+rVV10, 1e-11 Pa in optB88-vdW and 1e3 Pa in RPBE.", "rev-vdW-DF2": 498.0, "r²SCAN+rVV10": 548.0, "optB88-vdW": 473.0}, {"member": "O3", "note": "None up to 923 K in RPBE. With shared crowding, 448 K. The cycles already deposit from 348 K in r²SCAN+rVV10 (solid PtO2), and only the favouring of that solid keeps this from counting. How much of it would form wasn't calculated. At 250 °C rev-vdW-DF2 favours solid C after Pt(CH3)3Cp, by 0.96 eV an atom; and PtO2 after O3, by 0.72 eV an atom. The model keeps such atoms on top, for another dose to remove, so a real film may be less pure, or that solid. As the precursor lands, a ligand already lets go of much of its hold on the metal, so its binding includes that, and its first barriers aren't those of the whole molecule. Whether a search finds such a form is partly chance, and can make similar precursors' binding differ by over 2 eV. The precursor's carbon has no sink in the model's main runs, so any that stays shuts the face, and limits the growth by assumption. A lack of deposition by the precursor alone, or a window's upper end, is therefore no sign that it's stable. In the other limit, if its carbon can also become graphite with no barrier, which may be too easy, the precursor alone first goes on depositing at 425 °C in rev-vdW-DF2. Only bare C atoms and chains become graphite, so any other fragments can jam the face, and delay that by over 100 K. PtO2 leaves as fast as its vapour pressure in the model allows at 425 to 650 °C in rev-vdW-DF2; 625 to 650 °C in r²SCAN+rVV10; 450 to 650 °C in optB88-vdW; 75 to 300 °C in RPBE. That rate is an upper bound, and the pressure can be several powers of ten off, so any etching, onset or end of growth there is unsure. Up to 400 °C the film is etched as PtO2 in only some functionals (100 to 400 °C in RPBE), so that may be their error. At 100 °C that gas's vapour pressure is about 1e-25 Pa in rev-vdW-DF2, 1e-36 Pa in r²SCAN+rVV10, 1e-27 Pa in optB88-vdW and 1e-5 Pa in RPBE. Near or below the simulated amounts of O*, DFT's layers rebuild the face or react, so their saturation is unsure, and a real face may go on reacting.", "rev-vdW-DF2": 373.0, "r²SCAN+rVV10": 373.0, "optB88-vdW": 398.0}, {"member": "O3 and then H2", "note": "None up to 923 K in RPBE. With shared crowding, 373 K. The cycles already deposit from 373 K in optB88-vdW (solid C), and only the favouring of that solid keeps this from counting. How much of it would form wasn't calculated. At 250 °C rev-vdW-DF2 favours solid C after Pt(CH3)3Cp, by 0.96 eV an atom; and PtO2 after O3, by 0.72 eV an atom. The model keeps such atoms on top, for another dose to remove, so a real film may be less pure, or that solid. As the precursor lands, a ligand already lets go of much of its hold on the metal, so its binding includes that, and its first barriers aren't those of the whole molecule. Whether a search finds such a form is partly chance, and can make similar precursors' binding differ by over 2 eV. The precursor's carbon has no sink in the model's main runs, so any that stays shuts the face, and limits the growth by assumption. A lack of deposition by the precursor alone, or a window's upper end, is therefore no sign that it's stable. In the other limit, if its carbon can also become graphite with no barrier, which may be too easy, the precursor alone first goes on depositing at 425 °C in rev-vdW-DF2. Only bare C atoms and chains become graphite, so any other fragments can jam the face, and delay that by over 100 K. PtO2 leaves as fast as its vapour pressure in the model allows at 425 to 650 °C in rev-vdW-DF2; 625 to 650 °C in r²SCAN+rVV10; 450 to 650 °C in optB88-vdW; 75 to 300 °C in RPBE. That rate is an upper bound, and the pressure can be several powers of ten off, so any etching, onset or end of growth there is unsure. Up to 400 °C the film is etched as PtO2 in only some functionals (100 to 400 °C in RPBE), so that may be their error. At 100 °C that gas's vapour pressure is about 1e-25 Pa in rev-vdW-DF2, 1e-36 Pa in r²SCAN+rVV10, 1e-27 Pa in optB88-vdW and 1e-5 Pa in RPBE.", "rev-vdW-DF2": 348.0, "r²SCAN+rVV10": 348.0, "optB88-vdW": 398.0}, {"member": "chd", "note": "None up to 923 K in optB88-vdW and RPBE. Perhaps lower in r²SCAN+rVV10. With shared crowding, none. The cycles already deposit from 323 K in rev-vdW-DF2 (solid C) and 348 K in optB88-vdW (solid C), and only the favouring of that solid keeps this from counting. How much of it would form wasn't calculated. At 100 °C rev-vdW-DF2 favours solid C after Pt(CH3)3Cp, by 1.03 eV an atom. The model keeps such atoms on top, for another dose to remove, so a real film may be less pure, or that solid. As the precursor lands, a ligand already lets go of much of its hold on the metal, so its binding includes that, and its first barriers aren't those of the whole molecule. Whether a search finds such a form is partly chance, and can make similar precursors' binding differ by over 2 eV. The precursor's carbon has no sink in the model's main runs, so any that stays shuts the face, and limits the growth by assumption. A lack of deposition by the precursor alone, or a window's upper end, is therefore no sign that it's stable. In the other limit, if its carbon can also become graphite with no barrier, which may be too easy, the precursor alone first goes on depositing at 425 °C in rev-vdW-DF2. Only bare C atoms and chains become graphite, so any other fragments can jam the face, and delay that by over 100 K. ", "rev-vdW-DF2": 348.0, "r²SCAN+rVV10": 323.0}], "agreement": {"margin": 25.0, "all methods": {"on_each_member's_sign": {"agree": 17, "disagree": 0}, "on_each_pair's_order": {"agree": 65, "disagree": 24, "too_close_to_tell": 47}}, "r²SCAN+rVV10 against rev-vdW-DF2": {"on_each_member's_sign": {"agree": 17, "disagree": 0}, "on_each_pair's_order": {"agree": 96, "disagree": 0, "too_close_to_tell": 40}, "mean_difference": 41.2, "mean_absolute_difference_as_percent_of_the_mean_size": 10.5, "mean_absolute_difference_in_changes_between_members_as_percent_of_their_mean_size": 34.2}, "optB88-vdW against rev-vdW-DF2": {"on_each_member's_sign": {"agree": 16, "disagree": 0}, "on_each_pair's_order": {"agree": 63, "disagree": 21, "too_close_to_tell": 36}, "mean_difference": 82.8, "mean_absolute_difference_as_percent_of_the_mean_size": 18.3, "mean_absolute_difference_in_changes_between_members_as_percent_of_their_mean_size": 83.1}}}, {"quantity": "the width of the film's window of self-limited growth up to 400 °C, in K (25 for each temperature in it)", "methods_and_checks": ["Our own mean-field simulations of thermal ALD on one face of the film, every 25 °C from 50 to 650 °C, with rate constants from plane-wave DFT: rev-vdW-DF2's structures and vibrations, and each functional's single points. Doses are 10 Pa of the precursor for 2 s and 100 Pa of each co-reactant for 10 s. optB88-vdW is close kin to rev-vdW-DF2, and RPBE has no dispersion, which can give a molecule a false barrier to landing. The model has only the film's own surface and buries free carbon only where a quantity says so, so it can miss the decomposition that ends a real window. It assumes that by-products never return, so that an uphill cycle can run, that a dose of Si or B limits itself, and that just one layer of a compound film can react in a cycle, and mixes freely. It also assumes that H and a co-reactant's own species don't crowd the precursor's, though in DFT's layers they do. Many windows rest on that, so a note gives rev-vdW-DF2's value with shared crowding where it differs. Each cycle has its own list of steps, whose choice can change a carbon-bearing precursor's growth hundreds of times, and decide whether there is any. A full layer can jam, since a step's products need their whole size in it, which can give a false lack of growth. Growth can be very sensitive to those sizes: making one residue 7% smaller cut one cycle's a hundredfold, and giving fragments that differ only in H their own sizes, in place of one, moved some onsets by over 200 K, in several functionals alike. Growth counts as the film's where it's near its composition, the precursor doesn't go on depositing with its residues, and no one foreign solid stays favoured, with over one atom a nm² of its foreign elements on the face, through all the doses (in unlimited growth, the precursor's) of the last cycle, or of most of the last ones where they swing. One usually is after some dose, so a real film may be impure. Growth doesn't count as self-limited where a longer dose of the precursor, or of a co-reactant with Al or Zn, was found to raise the deposit steeply, to several layers. All four functionals put every checked deposition from a halide, a carbonyl or RuO4 too far uphill, by about half of its enthalpy's mean size, so a lack of growth, or etching, may be false even where they agree. This model missed our pass mark against published processes (70% of each outcome right, and temperatures within 50 K, better than guessing their median and 75% in order). So did an earlier version, whose cases guided its changes. It ran at its own doses, on flat faces, and is fitted to no case, but wasn't built blind to any. Growth counted, self-limited or not, at any temperature that the paper tried, unless one foreign solid stayed favoured. The figures are rev-vdW-DF2's. Its new cases are too few for a pass. Of 6 processes that grew the metal, it grew it in 3, but all of those are just old cases with one more dose. In 6 that grew an oxide or a nitride, it grew no metal, but nothing else either. For 7 precursors, its temperatures of decomposition were a mean 219 K from the published ones (42% of the absolute temperature; +162 K with its sign), or 120 K (23%; +40 K) if their carbon can become graphite, against 85 K for guessing their median. Many of the published ones are only upper bounds, and one is disputed. On the old cases, which are no test of the changes, it grew the metal in 19 of the 24 that did (RPBE in 4, and rev-vdW-DF2 in 2 if every adsorbate crowds every other), and wrongly in 3 of the 11 that didn't. It was off by 78 K (16%; +58 K) in 18 lowest reported temperatures of growth, against 47 K for guessing, and by 267 K (50%; +255 K) in 8 of decomposition, or 126 K (24%; +37 K) with graphite, against 86 K. Temperatures outside 50 to 650 °C count as those ends, and without graphite 9 of the 15 precursors didn't decompose below 650 °C. Most of the processes that grew the metal burn the ligands of Ru, Rh or Ir, and none confirms the model's growth from a chloride, or of a silicide or an aluminide. The model also missed our pass mark on published processes for Co, Cu, Ni, Pt, W and four nitrides, with no silicide or aluminide among them. They were listed beforehand, but the model was then changed after runs on closely related cycles, and a few weren't calculated. In rev-vdW-DF2 it grew the metal in 13 of 15 that did (7 if every adsorbate crowds every other, and 4 in RPBE), though two of those were only a Cu precursor's own decomposition. The count stayed at 13 until more of nitrogen's steps were added, which made it 14, but that came after these results had been seen, so the gain is no test. It grew the metal in just 2 of 12 more that had been set aside as poorer tests. It grew a conducting nitride in 2 of 10 that did, and only from 450 °C. Of 28 that gave an oxide, another nitride or nothing, it wrongly grew the conductor in 11 (4 with that crowding), and nothing in 14. With O₂ or O₃ as the only co-reactant, all 12 processes of Co, Cu, Ni and W really gave oxides, but it gave the metal in 7. It was off by a mean 122 K (23% of the absolute temperature; +89 K with its sign) in 11 lowest reported temperatures of growth, most of all on the nitrides, against 79 K for guessing their median. In 11 temperatures of decomposition, many only bounds and none on Cu or Ni, it was off by 264 K (51%; +264 K), or 135 K (26%; +84 K) with graphite, against 66 K. Those figures count as 650 °C the 2 that didn't grow below that, and the 7 that didn't decompose (1 with graphite)."], "members": [{"member": "(CH3)2NNH2", "note": "As the precursor lands, a ligand already lets go of much of its hold on the metal, so its binding includes that, and its first barriers aren't those of the whole molecule. Whether a search finds such a form is partly chance, and can make similar precursors' binding differ by over 2 eV. The precursor's carbon has no sink in the model's main runs, so any that stays shuts the face, and limits the growth by assumption. A lack of deposition by the precursor alone, or a window's upper end, is therefore no sign that it's stable. In the other limit, if its carbon can also become graphite with no barrier, which may be too easy, the precursor alone first goes on depositing at 425 °C in rev-vdW-DF2. Only bare C atoms and chains become graphite, so any other fragments can jam the face, and delay that by over 100 K.", "rev-vdW-DF2": 0.0, "r²SCAN+rVV10": 0.0, "optB88-vdW": 0.0, "RPBE": 0.0}, {"member": "(CH3)3CNH2", "note": "As the precursor lands, a ligand already lets go of much of its hold on the metal, so its binding includes that, and its first barriers aren't those of the whole molecule. Whether a search finds such a form is partly chance, and can make similar precursors' binding differ by over 2 eV. The precursor's carbon has no sink in the model's main runs, so any that stays shuts the face, and limits the growth by assumption. A lack of deposition by the precursor alone, or a window's upper end, is therefore no sign that it's stable. In the other limit, if its carbon can also become graphite with no barrier, which may be too easy, the precursor alone first goes on depositing at 425 °C in rev-vdW-DF2. Only bare C atoms and chains become graphite, so any other fragments can jam the face, and delay that by over 100 K.", "rev-vdW-DF2": 0.0, "r²SCAN+rVV10": 0.0, "optB88-vdW": 0.0, "RPBE": 0.0}, {"member": "CH3CH(CH3)OH", "note": "As the precursor lands, a ligand already lets go of much of its hold on the metal, so its binding includes that, and its first barriers aren't those of the whole molecule. Whether a search finds such a form is partly chance, and can make similar precursors' binding differ by over 2 eV. The precursor's carbon has no sink in the model's main runs, so any that stays shuts the face, and limits the growth by assumption. A lack of deposition by the precursor alone, or a window's upper end, is therefore no sign that it's stable. In the other limit, if its carbon can also become graphite with no barrier, which may be too easy, the precursor alone first goes on depositing at 425 °C in rev-vdW-DF2. Only bare C atoms and chains become graphite, so any other fragments can jam the face, and delay that by over 100 K.", "rev-vdW-DF2": 0.0, "r²SCAN+rVV10": 0.0, "optB88-vdW": 0.0, "RPBE": 0.0}, {"member": "CH3CH2I and then H2", "note": "With shared crowding, 25 K. At 125 °C rev-vdW-DF2 favours solid C after Pt(CH3)3Cp, by 1.02 eV an atom; and C after CH3CH2I, by 1.03 eV an atom. The model keeps such atoms on top, for another dose to remove, so a real film may be less pure, or that solid. As the precursor lands, a ligand already lets go of much of its hold on the metal, so its binding includes that, and its first barriers aren't those of the whole molecule. Whether a search finds such a form is partly chance, and can make similar precursors' binding differ by over 2 eV. The precursor's carbon has no sink in the model's main runs, so any that stays shuts the face, and limits the growth by assumption. A lack of deposition by the precursor alone, or a window's upper end, is therefore no sign that it's stable. In the other limit, if its carbon can also become graphite with no barrier, which may be too easy, the precursor alone first goes on depositing at 425 °C in rev-vdW-DF2. Only bare C atoms and chains become graphite, so any other fragments can jam the face, and delay that by over 100 K. ", "rev-vdW-DF2": 150.0, "r²SCAN+rVV10": 200.0, "optB88-vdW": 50.0, "RPBE": 0.0}, {"member": "CH3CH2OH", "note": "As the precursor lands, a ligand already lets go of much of its hold on the metal, so its binding includes that, and its first barriers aren't those of the whole molecule. Whether a search finds such a form is partly chance, and can make similar precursors' binding differ by over 2 eV. The precursor's carbon has no sink in the model's main runs, so any that stays shuts the face, and limits the growth by assumption. A lack of deposition by the precursor alone, or a window's upper end, is therefore no sign that it's stable. In the other limit, if its carbon can also become graphite with no barrier, which may be too easy, the precursor alone first goes on depositing at 425 °C in rev-vdW-DF2. Only bare C atoms and chains become graphite, so any other fragments can jam the face, and delay that by over 100 K.", "rev-vdW-DF2": 0.0, "r²SCAN+rVV10": 0.0, "optB88-vdW": 0.0, "RPBE": 0.0}, {"member": "CH3OH", "note": "As the precursor lands, a ligand already lets go of much of its hold on the metal, so its binding includes that, and its first barriers aren't those of the whole molecule. Whether a search finds such a form is partly chance, and can make similar precursors' binding differ by over 2 eV. The precursor's carbon has no sink in the model's main runs, so any that stays shuts the face, and limits the growth by assumption. A lack of deposition by the precursor alone, or a window's upper end, is therefore no sign that it's stable. In the other limit, if its carbon can also become graphite with no barrier, which may be too easy, the precursor alone first goes on depositing at 425 °C in rev-vdW-DF2. Only bare C atoms and chains become graphite, so any other fragments can jam the face, and delay that by over 100 K.", "rev-vdW-DF2": 0.0, "r²SCAN+rVV10": 0.0, "optB88-vdW": 0.0, "RPBE": 0.0}, {"member": "H2", "note": "At 125 °C rev-vdW-DF2 favours solid C after Pt(CH3)3Cp, by 1.02 eV an atom. The model keeps such atoms on top, for another dose to remove, so a real film may be less pure, or that solid. As the precursor lands, a ligand already lets go of much of its hold on the metal, so its binding includes that, and its first barriers aren't those of the whole molecule. Whether a search finds such a form is partly chance, and can make similar precursors' binding differ by over 2 eV. The precursor's carbon has no sink in the model's main runs, so any that stays shuts the face, and limits the growth by assumption. A lack of deposition by the precursor alone, or a window's upper end, is therefore no sign that it's stable. In the other limit, if its carbon can also become graphite with no barrier, which may be too easy, the precursor alone first goes on depositing at 425 °C in rev-vdW-DF2. Only bare C atoms and chains become graphite, so any other fragments can jam the face, and delay that by over 100 K. ", "rev-vdW-DF2": 150.0, "r²SCAN+rVV10": 200.0, "optB88-vdW": 0.0, "RPBE": 0.0}, {"member": "H2O", "note": "As the precursor lands, a ligand already lets go of much of its hold on the metal, so its binding includes that, and its first barriers aren't those of the whole molecule. Whether a search finds such a form is partly chance, and can make similar precursors' binding differ by over 2 eV. The precursor's carbon has no sink in the model's main runs, so any that stays shuts the face, and limits the growth by assumption. A lack of deposition by the precursor alone, or a window's upper end, is therefore no sign that it's stable. In the other limit, if its carbon can also become graphite with no barrier, which may be too easy, the precursor alone first goes on depositing at 425 °C in rev-vdW-DF2. Only bare C atoms and chains become graphite, so any other fragments can jam the face, and delay that by over 100 K.", "rev-vdW-DF2": 0.0, "r²SCAN+rVV10": 0.0, "optB88-vdW": 0.0, "RPBE": 0.0}, {"member": "H2O2", "note": "With shared crowding, 175 K. At 275 °C rev-vdW-DF2 favours solid C after Pt(CH3)3Cp, by 0.96 eV an atom; and PtO2 after H2O2, by 0.31 eV an atom. The model keeps such atoms on top, for another dose to remove, so a real film may be less pure, or that solid. As the precursor lands, a ligand already lets go of much of its hold on the metal, so its binding includes that, and its first barriers aren't those of the whole molecule. Whether a search finds such a form is partly chance, and can make similar precursors' binding differ by over 2 eV. The precursor's carbon has no sink in the model's main runs, so any that stays shuts the face, and limits the growth by assumption. A lack of deposition by the precursor alone, or a window's upper end, is therefore no sign that it's stable. In the other limit, if its carbon can also become graphite with no barrier, which may be too easy, the precursor alone first goes on depositing at 425 °C in rev-vdW-DF2. Only bare C atoms and chains become graphite, so any other fragments can jam the face, and delay that by over 100 K. PtO2 leaves as fast as its vapour pressure in the model allows at 425 to 525 °C in rev-vdW-DF2; 625 to 650 °C in r²SCAN+rVV10; 450 to 600 °C in optB88-vdW. That rate is an upper bound, and the pressure can be several powers of ten off, so any etching, onset or end of growth there is unsure. Up to 400 °C the film is etched as PtO2 in only some functionals (225 to 400 °C in RPBE), so that may be their error. At 225 °C that gas's vapour pressure is about 1e-15 Pa in rev-vdW-DF2, 1e-23 Pa in r²SCAN+rVV10, 1e-16 Pa in optB88-vdW and 1e0 Pa in RPBE. Near or below the simulated amounts of O*, DFT's layers rebuild the face or react, so their saturation is unsure, and a real face may go on reacting.", "rev-vdW-DF2": 275.0, "r²SCAN+rVV10": 200.0, "optB88-vdW": 275.0, "RPBE": 0.0}, {"member": "HCHO", "note": "As the precursor lands, a ligand already lets go of much of its hold on the metal, so its binding includes that, and its first barriers aren't those of the whole molecule. Whether a search finds such a form is partly chance, and can make similar precursors' binding differ by over 2 eV. The precursor's carbon has no sink in the model's main runs, so any that stays shuts the face, and limits the growth by assumption. A lack of deposition by the precursor alone, or a window's upper end, is therefore no sign that it's stable. In the other limit, if its carbon can also become graphite with no barrier, which may be too easy, the precursor alone first goes on depositing at 425 °C in rev-vdW-DF2. Only bare C atoms and chains become graphite, so any other fragments can jam the face, and delay that by over 100 K.", "rev-vdW-DF2": 0.0, "r²SCAN+rVV10": 0.0, "optB88-vdW": 0.0, "RPBE": 0.0}, {"member": "HCOOH", "note": "With shared crowding, 25 K. As the precursor lands, a ligand already lets go of much of its hold on the metal, so its binding includes that, and its first barriers aren't those of the whole molecule. Whether a search finds such a form is partly chance, and can make similar precursors' binding differ by over 2 eV. The precursor's carbon has no sink in the model's main runs, so any that stays shuts the face, and limits the growth by assumption. A lack of deposition by the precursor alone, or a window's upper end, is therefore no sign that it's stable. In the other limit, if its carbon can also become graphite with no barrier, which may be too easy, the precursor alone first goes on depositing at 425 °C in rev-vdW-DF2. Only bare C atoms and chains become graphite, so any other fragments can jam the face, and delay that by over 100 K. ", "rev-vdW-DF2": 0.0, "r²SCAN+rVV10": 0.0, "optB88-vdW": 0.0, "RPBE": 0.0}, {"member": "HI and then H2", "note": "With shared crowding, 25 K. At 150 °C rev-vdW-DF2 favours solid C after Pt(CH3)3Cp, by 1.07 eV an atom; and C after HI, by 0.55 eV an atom. The model keeps such atoms on top, for another dose to remove, so a real film may be less pure, or that solid. As the precursor lands, a ligand already lets go of much of its hold on the metal, so its binding includes that, and its first barriers aren't those of the whole molecule. Whether a search finds such a form is partly chance, and can make similar precursors' binding differ by over 2 eV. The precursor's carbon has no sink in the model's main runs, so any that stays shuts the face, and limits the growth by assumption. A lack of deposition by the precursor alone, or a window's upper end, is therefore no sign that it's stable. In the other limit, if its carbon can also become graphite with no barrier, which may be too easy, the precursor alone first goes on depositing at 425 °C in rev-vdW-DF2. Only bare C atoms and chains become graphite, so any other fragments can jam the face, and delay that by over 100 K. At 375 °C in optB88-vdW the cycles don't settle, but swing, and their mean is given. Such swings need the model's uniform layer, and may not be real.", "rev-vdW-DF2": 125.0, "r²SCAN+rVV10": 225.0, "optB88-vdW": 0.0, "RPBE": 0.0}, {"member": "N2H4", "note": "With shared crowding, 0 K. At 400 °C rev-vdW-DF2 favours solid C after Pt(CH3)3Cp, by 0.96 eV an atom. The model keeps such atoms on top, for another dose to remove, so a real film may be less pure, or that solid. As the precursor lands, a ligand already lets go of much of its hold on the metal, so its binding includes that, and its first barriers aren't those of the whole molecule. Whether a search finds such a form is partly chance, and can make similar precursors' binding differ by over 2 eV. The precursor's carbon has no sink in the model's main runs, so any that stays shuts the face, and limits the growth by assumption. A lack of deposition by the precursor alone, or a window's upper end, is therefore no sign that it's stable. In the other limit, if its carbon can also become graphite with no barrier, which may be too easy, the precursor alone first goes on depositing at 425 °C in rev-vdW-DF2. Only bare C atoms and chains become graphite, so any other fragments can jam the face, and delay that by over 100 K. At 400 °C in optB88-vdW the cycles don't settle, but swing, and their mean is given. Such swings need the model's uniform layer, and may not be real.", "rev-vdW-DF2": 50.0, "r²SCAN+rVV10": 75.0, "optB88-vdW": 0.0, "RPBE": 0.0}, {"member": "N2O", "note": "With shared crowding, 0 K. At 400 °C rev-vdW-DF2 favours solid C after Pt(CH3)3Cp, by 0.96 eV an atom. The model keeps such atoms on top, for another dose to remove, so a real film may be less pure, or that solid. As the precursor lands, a ligand already lets go of much of its hold on the metal, so its binding includes that, and its first barriers aren't those of the whole molecule. Whether a search finds such a form is partly chance, and can make similar precursors' binding differ by over 2 eV. The precursor's carbon has no sink in the model's main runs, so any that stays shuts the face, and limits the growth by assumption. A lack of deposition by the precursor alone, or a window's upper end, is therefore no sign that it's stable. In the other limit, if its carbon can also become graphite with no barrier, which may be too easy, the precursor alone first goes on depositing at 425 °C in rev-vdW-DF2. Only bare C atoms and chains become graphite, so any other fragments can jam the face, and delay that by over 100 K.", "rev-vdW-DF2": 50.0, "r²SCAN+rVV10": 0.0, "optB88-vdW": 75.0, "RPBE": 0.0}, {"member": "NH3", "note": "With shared crowding, 0 K. At 400 °C rev-vdW-DF2 favours solid C after Pt(CH3)3Cp, by 0.96 eV an atom. The model keeps such atoms on top, for another dose to remove, so a real film may be less pure, or that solid. As the precursor lands, a ligand already lets go of much of its hold on the metal, so its binding includes that, and its first barriers aren't those of the whole molecule. Whether a search finds such a form is partly chance, and can make similar precursors' binding differ by over 2 eV. The precursor's carbon has no sink in the model's main runs, so any that stays shuts the face, and limits the growth by assumption. A lack of deposition by the precursor alone, or a window's upper end, is therefore no sign that it's stable. In the other limit, if its carbon can also become graphite with no barrier, which may be too easy, the precursor alone first goes on depositing at 425 °C in rev-vdW-DF2. Only bare C atoms and chains become graphite, so any other fragments can jam the face, and delay that by over 100 K.", "rev-vdW-DF2": 25.0, "r²SCAN+rVV10": 50.0, "optB88-vdW": 0.0, "RPBE": 0.0}, {"member": "NH3 and then H2", "note": "With shared crowding, 125 K. At 125 °C rev-vdW-DF2 favours solid C after Pt(CH3)3Cp, by 1.02 eV an atom; and C after NH3, by 1.02 eV an atom. The model keeps such atoms on top, for another dose to remove, so a real film may be less pure, or that solid. As the precursor lands, a ligand already lets go of much of its hold on the metal, so its binding includes that, and its first barriers aren't those of the whole molecule. Whether a search finds such a form is partly chance, and can make similar precursors' binding differ by over 2 eV. The precursor's carbon has no sink in the model's main runs, so any that stays shuts the face, and limits the growth by assumption. A lack of deposition by the precursor alone, or a window's upper end, is therefore no sign that it's stable. In the other limit, if its carbon can also become graphite with no barrier, which may be too easy, the precursor alone first goes on depositing at 425 °C in rev-vdW-DF2. Only bare C atoms and chains become graphite, so any other fragments can jam the face, and delay that by over 100 K. At 375 °C in optB88-vdW the cycles don't settle, but swing, and their mean is given. Such swings need the model's uniform layer, and may not be real.", "rev-vdW-DF2": 150.0, "r²SCAN+rVV10": 200.0, "optB88-vdW": 0.0, "RPBE": 0.0}, {"member": "O2", "note": "With shared crowding, 175 K. At 325 °C rev-vdW-DF2 favours solid C after Pt(CH3)3Cp, by 1.01 eV an atom; and Pt3O4 after O2, by 0.10 eV an atom. The model keeps such atoms on top, for another dose to remove, so a real film may be less pure, or that solid. As the precursor lands, a ligand already lets go of much of its hold on the metal, so its binding includes that, and its first barriers aren't those of the whole molecule. Whether a search finds such a form is partly chance, and can make similar precursors' binding differ by over 2 eV. The precursor's carbon has no sink in the model's main runs, so any that stays shuts the face, and limits the growth by assumption. A lack of deposition by the precursor alone, or a window's upper end, is therefore no sign that it's stable. In the other limit, if its carbon can also become graphite with no barrier, which may be too easy, the precursor alone first goes on depositing at 425 °C in rev-vdW-DF2. Only bare C atoms and chains become graphite, so any other fragments can jam the face, and delay that by over 100 K. PtO2 leaves as fast as its vapour pressure in the model allows at 450 to 500 °C in optB88-vdW. That rate is an upper bound, and the pressure can be several powers of ten off, so any etching, onset or end of growth there is unsure. Up to 400 °C the film is etched as PtO2 in only some functionals (300 to 400 °C in RPBE), so that may be their error. At 300 °C that gas's vapour pressure is about 1e-11 Pa in rev-vdW-DF2, 1e-18 Pa in r²SCAN+rVV10, 1e-12 Pa in optB88-vdW and 1e2 Pa in RPBE.", "rev-vdW-DF2": 200.0, "r²SCAN+rVV10": 75.0, "optB88-vdW": 200.0, "RPBE": 0.0}, {"member": "O2 and then CH3OH", "note": "At 325 °C rev-vdW-DF2 favours solid C after Pt(CH3)3Cp, by 0.96 eV an atom; and Pt3O4 after O2, by 0.10 eV an atom; and C after CH3OH, by 0.09 eV an atom. The model keeps such atoms on top, for another dose to remove, so a real film may be less pure, or that solid. Its outcome depends on steps whose tops weren't found. As the precursor lands, a ligand already lets go of much of its hold on the metal, so its binding includes that, and its first barriers aren't those of the whole molecule. Whether a search finds such a form is partly chance, and can make similar precursors' binding differ by over 2 eV. The precursor's carbon has no sink in the model's main runs, so any that stays shuts the face, and limits the growth by assumption. A lack of deposition by the precursor alone, or a window's upper end, is therefore no sign that it's stable. In the other limit, if its carbon can also become graphite with no barrier, which may be too easy, the precursor alone first goes on depositing at 425 °C in rev-vdW-DF2. Only bare C atoms and chains become graphite, so any other fragments can jam the face, and delay that by over 100 K. PtO2 leaves as fast as its vapour pressure in the model allows at 450 to 500 °C in optB88-vdW. That rate is an upper bound, and the pressure can be several powers of ten off, so any etching, onset or end of growth there is unsure. Up to 400 °C the film is etched as PtO2 in only some functionals (300 to 400 °C in RPBE), so that may be their error. At 300 °C that gas's vapour pressure is about 1e-11 Pa in rev-vdW-DF2, 1e-18 Pa in r²SCAN+rVV10, 1e-12 Pa in optB88-vdW and 1e2 Pa in RPBE.", "rev-vdW-DF2": 200.0, "r²SCAN+rVV10": 75.0, "optB88-vdW": 200.0, "RPBE": 0.0}, {"member": "O2 and then H2", "note": "With shared crowding, 250 K. At 300 °C rev-vdW-DF2 favours solid C after Pt(CH3)3Cp, by 0.96 eV an atom; and Pt3O4 after O2, by 0.12 eV an atom. The model keeps such atoms on top, for another dose to remove, so a real film may be less pure, or that solid. As the precursor lands, a ligand already lets go of much of its hold on the metal, so its binding includes that, and its first barriers aren't those of the whole molecule. Whether a search finds such a form is partly chance, and can make similar precursors' binding differ by over 2 eV. The precursor's carbon has no sink in the model's main runs, so any that stays shuts the face, and limits the growth by assumption. A lack of deposition by the precursor alone, or a window's upper end, is therefore no sign that it's stable. In the other limit, if its carbon can also become graphite with no barrier, which may be too easy, the precursor alone first goes on depositing at 425 °C in rev-vdW-DF2. Only bare C atoms and chains become graphite, so any other fragments can jam the face, and delay that by over 100 K. PtO2 leaves as fast as its vapour pressure in the model allows at 450 to 500 °C in optB88-vdW. That rate is an upper bound, and the pressure can be several powers of ten off, so any etching, onset or end of growth there is unsure. Up to 400 °C the film is etched as PtO2 in only some functionals (325 to 400 °C in RPBE), so that may be their error. At 325 °C that gas's vapour pressure is about 1e-10 Pa in rev-vdW-DF2, 1e-17 Pa in r²SCAN+rVV10, 1e-11 Pa in optB88-vdW and 1e3 Pa in RPBE.", "rev-vdW-DF2": 225.0, "r²SCAN+rVV10": 200.0, "optB88-vdW": 225.0, "RPBE": 0.0}, {"member": "O2 and then NH3", "note": "At 325 °C rev-vdW-DF2 favours solid C after Pt(CH3)3Cp, by 0.94 eV an atom; and Pt3O4 after O2, by 0.10 eV an atom. The model keeps such atoms on top, for another dose to remove, so a real film may be less pure, or that solid. As the precursor lands, a ligand already lets go of much of its hold on the metal, so its binding includes that, and its first barriers aren't those of the whole molecule. Whether a search finds such a form is partly chance, and can make similar precursors' binding differ by over 2 eV. The precursor's carbon has no sink in the model's main runs, so any that stays shuts the face, and limits the growth by assumption. A lack of deposition by the precursor alone, or a window's upper end, is therefore no sign that it's stable. In the other limit, if its carbon can also become graphite with no barrier, which may be too easy, the precursor alone first goes on depositing at 425 °C in rev-vdW-DF2. Only bare C atoms and chains become graphite, so any other fragments can jam the face, and delay that by over 100 K. PtO2 leaves as fast as its vapour pressure in the model allows at 450 to 500 °C in optB88-vdW. That rate is an upper bound, and the pressure can be several powers of ten off, so any etching, onset or end of growth there is unsure. Up to 400 °C the film is etched as PtO2 in only some functionals (325 and 400 °C in RPBE), so that may be their error. At 325 °C that gas's vapour pressure is about 1e-10 Pa in rev-vdW-DF2, 1e-17 Pa in r²SCAN+rVV10, 1e-11 Pa in optB88-vdW and 1e3 Pa in RPBE.", "rev-vdW-DF2": 200.0, "r²SCAN+rVV10": 150.0, "optB88-vdW": 225.0, "RPBE": 0.0}, {"member": "O3", "note": "With shared crowding, 225 K. At 250 °C rev-vdW-DF2 favours solid C after Pt(CH3)3Cp, by 0.96 eV an atom; and PtO2 after O3, by 0.72 eV an atom. The model keeps such atoms on top, for another dose to remove, so a real film may be less pure, or that solid. As the precursor lands, a ligand already lets go of much of its hold on the metal, so its binding includes that, and its first barriers aren't those of the whole molecule. Whether a search finds such a form is partly chance, and can make similar precursors' binding differ by over 2 eV. The precursor's carbon has no sink in the model's main runs, so any that stays shuts the face, and limits the growth by assumption. A lack of deposition by the precursor alone, or a window's upper end, is therefore no sign that it's stable. In the other limit, if its carbon can also become graphite with no barrier, which may be too easy, the precursor alone first goes on depositing at 425 °C in rev-vdW-DF2. Only bare C atoms and chains become graphite, so any other fragments can jam the face, and delay that by over 100 K. PtO2 leaves as fast as its vapour pressure in the model allows at 425 to 650 °C in rev-vdW-DF2; 625 to 650 °C in r²SCAN+rVV10; 450 to 650 °C in optB88-vdW; 75 to 300 °C in RPBE. That rate is an upper bound, and the pressure can be several powers of ten off, so any etching, onset or end of growth there is unsure. Up to 400 °C the film is etched as PtO2 in only some functionals (100 to 400 °C in RPBE), so that may be their error. At 100 °C that gas's vapour pressure is about 1e-25 Pa in rev-vdW-DF2, 1e-36 Pa in r²SCAN+rVV10, 1e-27 Pa in optB88-vdW and 1e-5 Pa in RPBE. Near or below the simulated amounts of O*, DFT's layers rebuild the face or react, so their saturation is unsure, and a real face may go on reacting.", "rev-vdW-DF2": 325.0, "r²SCAN+rVV10": 325.0, "optB88-vdW": 300.0, "RPBE": 0.0}, {"member": "O3 and then H2", "note": "With shared crowding, 325 K. At 250 °C rev-vdW-DF2 favours solid C after Pt(CH3)3Cp, by 0.96 eV an atom; and PtO2 after O3, by 0.72 eV an atom. The model keeps such atoms on top, for another dose to remove, so a real film may be less pure, or that solid. As the precursor lands, a ligand already lets go of much of its hold on the metal, so its binding includes that, and its first barriers aren't those of the whole molecule. Whether a search finds such a form is partly chance, and can make similar precursors' binding differ by over 2 eV. The precursor's carbon has no sink in the model's main runs, so any that stays shuts the face, and limits the growth by assumption. A lack of deposition by the precursor alone, or a window's upper end, is therefore no sign that it's stable. In the other limit, if its carbon can also become graphite with no barrier, which may be too easy, the precursor alone first goes on depositing at 425 °C in rev-vdW-DF2. Only bare C atoms and chains become graphite, so any other fragments can jam the face, and delay that by over 100 K. PtO2 leaves as fast as its vapour pressure in the model allows at 425 to 650 °C in rev-vdW-DF2; 625 to 650 °C in r²SCAN+rVV10; 450 to 650 °C in optB88-vdW; 75 to 300 °C in RPBE. That rate is an upper bound, and the pressure can be several powers of ten off, so any etching, onset or end of growth there is unsure. Up to 400 °C the film is etched as PtO2 in only some functionals (100 to 400 °C in RPBE), so that may be their error. At 100 °C that gas's vapour pressure is about 1e-25 Pa in rev-vdW-DF2, 1e-36 Pa in r²SCAN+rVV10, 1e-27 Pa in optB88-vdW and 1e-5 Pa in RPBE.", "rev-vdW-DF2": 350.0, "r²SCAN+rVV10": 350.0, "optB88-vdW": 300.0, "RPBE": 0.0}, {"member": "chd", "note": "With shared crowding, 0 K. At 100 °C rev-vdW-DF2 favours solid C after Pt(CH3)3Cp, by 1.03 eV an atom. The model keeps such atoms on top, for another dose to remove, so a real film may be less pure, or that solid. As the precursor lands, a ligand already lets go of much of its hold on the metal, so its binding includes that, and its first barriers aren't those of the whole molecule. Whether a search finds such a form is partly chance, and can make similar precursors' binding differ by over 2 eV. The precursor's carbon has no sink in the model's main runs, so any that stays shuts the face, and limits the growth by assumption. A lack of deposition by the precursor alone, or a window's upper end, is therefore no sign that it's stable. In the other limit, if its carbon can also become graphite with no barrier, which may be too easy, the precursor alone first goes on depositing at 425 °C in rev-vdW-DF2. Only bare C atoms and chains become graphite, so any other fragments can jam the face, and delay that by over 100 K. ", "rev-vdW-DF2": 75.0, "r²SCAN+rVV10": 100.0, "optB88-vdW": 0.0, "RPBE": 0.0}], "agreement": {"margin": 25.0, "all methods but RPBE": {"on_each_member's_sign": {"agree": 8, "disagree": 0, "too_close_to_tell": 15}, "on_each_pair's_order": {"agree": 108, "disagree": 18, "too_close_to_tell": 127}}, "all methods": {"on_each_member's_sign": {"agree": 0, "disagree": 0, "too_close_to_tell": 23}, "on_each_pair's_order": {"agree": 0, "disagree": 18, "too_close_to_tell": 235}}, "r²SCAN+rVV10 against rev-vdW-DF2": {"on_each_member's_sign": {"agree": 13, "disagree": 0, "too_close_to_tell": 10}, "on_each_pair's_order": {"agree": 164, "disagree": 12, "too_close_to_tell": 77}, "mean_difference": -5.43, "mean_absolute_difference_as_percent_of_the_mean_size": 30.4, "mean_absolute_difference_in_changes_between_members_as_percent_of_their_mean_size": 43.8}, "optB88-vdW against rev-vdW-DF2": {"on_each_member's_sign": {"agree": 9, "disagree": 0, "too_close_to_tell": 14}, "on_each_pair's_order": {"agree": 143, "disagree": 3, "too_close_to_tell": 107}, "mean_difference": -30.4, "mean_absolute_difference_as_percent_of_the_mean_size": 31.4, "mean_absolute_difference_in_changes_between_members_as_percent_of_their_mean_size": 42.2}, "RPBE against rev-vdW-DF2": {"on_each_member's_sign": {"agree": 0, "disagree": 0, "too_close_to_tell": 23}, "on_each_pair's_order": {"agree": 0, "disagree": 0, "too_close_to_tell": 253}, "mean_difference": -111.0, "mean_absolute_difference_as_percent_of_the_mean_size": 100.0, "mean_absolute_difference_in_changes_between_members_as_percent_of_their_mean_size": 100.0}}}]}